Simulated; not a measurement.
{"film": "amorphous In–Ga–Zn oxide (In:Ga:Zn = 3:1:2)", "defect": "an added N₂ molecule", "series": "N₂ molecules in amorphous In–Ga–Zn oxide (In:Ga:Zn = 3:1:2), from site to site", "method": "Plane-wave PAW DFT in our DFT code, at the one k-point (¼, ¼, ¼) and at the film's own fixed lattice. r²SCAN found the structures, with the middle of a smooth cutoff at 330 eV in the searches and then at 540 eV. HSE06, DD-PBE0 and HISS are single points at those structures, at 510 eV. DD-PBE0 has 1/ε∞ = 0.26 of exact exchange, by the film's calculated ε∞, and HISS is a double range-separated hybrid. An even number of electrons was relaxed without spin, and then tested for a lower magnetic state in r²SCAN, but not in the hybrids. \"HSE06, relaxed\" is no single point, but has each structure converged again in HSE06. At each charge DFT relaxed starting structures about the site. Where a first round of those gave a form of the wanted sort, with an even number of electrons, a learned potential proposed more. The lowest form of that sort was taken, which needn't be the lowest in the cell. Where hops were searched, it then settled, step by step, into any lower minimum that it reaches with its charge kept, either over less than 0.2 eV or, if that minimum is no hop away, by a way no higher than its lowest hop. The film wasn't annealed about it. Only whole, neutral N₂ was searched. The first starts lay within about 3.5 Å of the chosen O, and were followed wherever they relaxed to. No dispersion correction was added, which would lower a molecule's energy in the film. Its turning and rattling are treated as harmonic vibrations, which is crude in a wide void. A hop moves the defect by over 1.5 Å, or changes which anions are bonded to each other. It keeps its charge all the way, and in r²SCAN has a barrier back of at least 0.15 eV. Ways on which the charge leaves for a band weren't aimed at, and don't count. A hop may only cross the void that it's in, and leaving that can take several times as much, so the lowest doesn't show how mobile it is. It starts beside its cell's widest void, so the barriers to leaving that are probably higher than those between narrower places. A hop's barrier is r²SCAN's highest saddle over the start, with no zero-point energy or correction for images. Where it has several, those within 0.1 eV of that one were tested too, and some lower ones, as where its prefactor is large. Its rate adds the waiting time over any of them that lengthens the wait by a quarter or more in some method. An untested one may still be the slowest. A rate is along that one way, and counts no time in any minimum but the start. A hop's end may fall further. A single hop may be undone, so these aren't the activation energies of diffusion. Climbing-image nudged elastic bands (NEBs) ran towards the likeliest neighbouring minima. A saddle was sought at each hump, and any that converged was relaxed down both sides, until saddles, or NEBs with no hump, joined the two ends, or a few rounds had run. The lowest hops found are given, with each sort of end in turn. Rates are from harmonic transition-state theory with quantum modes and no thermal expansion, times Skodje and Truhlar's tunnelling factor for a parabolic barrier. A prefactor is one saddle's rate divided by exp(−barrier/kT), so it includes the zero-point energy, which the barrier leaves out. Every method's rate has r²SCAN's prefactor, in which any other mode within 15 cm⁻¹ of zero counts as 15. The modes are the whole cell's, at the lower cutoff. Structures and charges are r²SCAN's. A way that was still unjoined after a few rounds of NEBs was dropped, unless those put it under every joined hop, in which case more were run. In, Ga and Zn count as bonded to O, F or N within 2.65, 2.35 and 2.5 Å, and to Cl within 0.35 more. Two anions are bonded within 2.1 Å, or 2.3 with Cl. A metal's count of O leaves out an added O₂. Its bond to O is broken or made if it passes that length by 0.15 Å on both sides.", "film's_making": "The film is modelled by 7 cubic, periodic and stoichiometric cells of 168 atoms, with no surface and no hydrogen of their own. A learned potential cooled each from a melt, at 10 K/ps from 1,900 to 700 K, at no pressure. 1 more of this film's cells was dropped for beginning to crystallise. r²SCAN relaxed the cells to zero pressure, though a cube keeps a shear stress of about 1 GPa, and aged them: it put a vacancy (neutral, and +2) or a proton at each O, or a hydride beside each metal atom, relaxed, undid that and relaxed again, and kept any form that was over 0.04 eV lower with no O–O or metal–metal bond. A wider search can still find lower ones. A sputtered or ALD film isn't made so, and its structure may differ.", "known_errors": "At 14 sites of seven such defects in two compositions, r²SCAN's search was repeated with about twice the starts and paths. Two, of F and Cl in an O's place, found lower starts and hadn't ended. Of the others' 14 lowest barriers, eight stayed within 0.05 eV, and six fell, by 3 to 23%, so a lower hop is often missed. Converged again in cells four times as large, in r²SCAN at the lower cutoff, 13 barriers moved by 0.06 eV (root mean square; 4% of their mean), and one of them by about 20%. Another, which moves 26 atoms, didn't converge there. At the same structures, 94 r²SCAN barriers, none of them O₂'s, differed in VASP by 0.05 eV (root mean square; 4% of their mean), and the oxide ion's by 9%. Against the RPA at the same structures, 131 barriers of F, Cl, N₂ and the oxide ion differed by 8% in r²SCAN, 4% in HSE06, 5% in DD-PBE0 and 14% in HISS (root mean squares, over their mean of 1.3 eV). These defects' prefactors weren't tested, and nor was the harmonic approximation.", "lab_check": "We know of no measured barrier or rate that is surely this defect's, so these values are unchecked.", "cell": {"atoms": "In36 Ga12 Zn24 O96", "side_Å": 12.93, "film's_density_g/cm³": 6.19}, "site": "cell 4, site 153, an O that was chosen beside its cell's widest void", "charges": [{"charge": "0", "start": {"it_is": "an N₂ molecule", "bonds": ["N–N at 1.095 Å"], "its_anions": [{"atom": "N", "its_metals_(and_how_many_O_each_has)": "Zn at 2.48 Å (4 O)", "Bader_charge_e": -0.05}, {"atom": "N", "its_metals_(and_how_many_O_each_has)": "none", "Bader_charge_e": -0.07}]}, "search": "12 relaxations at neighbouring places, 19 NEBs and 16 saddles, some of which may be the same", "hops": [{"hop": "N₂ moves to another place", "its_move_Å": 1.84, "saddles_on_the_way": 5, "film's_change": {"furthest_move": "In by 2.29 Å", "move_over_0.5_Å": "3 In, 2 N, 6 O and 2 Zn", "bonds_broken": "5 In–O and 1 Zn–O", "bonds_made": "6 In–O, 1 Ga–O and 4 Zn–O"}, "saddle": {"its_unstable_mode_moves_most": "N", "bonds": ["N–N at 1.100 Å"], "its_anions": [{"atom": "N", "its_metals_(and_how_many_O_each_has)": "none", "Bader_charge_e": -0.05}, {"atom": "N", "its_metals_(and_how_many_O_each_has)": "In at 2.46 Å (4 O)", "Bader_charge_e": -0.06}], "atoms_within_3.5_Å_of_the_moving_N_xyz": "N 0.00 0.00 0.00; N -0.40 0.16 -1.01; O -2.09 -0.93 0.86; Zn -1.76 0.73 1.71; O -0.02 1.35 2.31; Ga -1.50 -2.26 -0.33; O 0.31 -2.68 -0.47; In 1.36 1.78 -1.57; O 1.72 -0.27 -2.25; O 0.49 2.87 -0.16; O 2.46 -1.04 1.25; In 1.28 -0.24 2.77; Zn 1.41 -2.13 -2.05; Zn 1.62 -2.74 1.05; O -2.32 1.62 -2.02; O -2.05 -1.95 -2.06", "imaginary_wavenumber_cm⁻¹": 77}, "end": {"it_is": "an N₂ molecule", "bonds": ["N–N at 1.102 Å"], "its_anions": [{"atom": "N", "its_metals_(and_how_many_O_each_has)": "In at 2.51 Å (4 O)", "Bader_charge_e": -0.07}, {"atom": "N", "its_metals_(and_how_many_O_each_has)": "In at 2.59 Å (4 O)", "Bader_charge_e": -0.06}]}, "end_over_the_start_eV": {"r²SCAN": 0.58, "HSE06": 0.69, "DD-PBE0": 0.71, "HISS": 0.97, "HSE06, relaxed": 0.69}, "barrier_eV": {"r²SCAN": 0.74, "HSE06": 0.8, "DD-PBE0": 0.81, "HISS": 1.0}, "barrier's_range_across_methods": {"eV": 0.26, "percent_of_their_mean": 31}, "zero-point_change_eV": -0.07, "other_saddles_that_slow_it": [{"over_r²SCAN's_highest_eV": {"r²SCAN": -0.01, "HSE06": -0.02, "DD-PBE0": -0.03, "HISS": -0.06}, "imaginary_wavenumber_cm⁻¹": 158, "zero-point_change_eV": -0.07, "prefactor_THz": {"100 °C": 97.0, "250 °C": 74.0, "400 °C": 66.0}}, {"over_r²SCAN's_highest_eV": {"r²SCAN": -0.07, "HSE06": -0.02, "DD-PBE0": -0.02, "HISS": -0.02}, "imaginary_wavenumber_cm⁻¹": 45, "zero-point_change_eV": -0.05, "prefactor_THz": {"100 °C": 6.9, "250 °C": 5.2, "400 °C": 4.6}}], "rates": {"100 °C": {"prefactor_THz": 84.0, "log10_of_the_rate_per_second": {"r²SCAN": 3.4, "HSE06": 2.3, "DD-PBE0": 2.1, "HISS": -0.5}, "range_in_decades": 3.9}, "250 °C": {"prefactor_THz": 62.0, "log10_of_the_rate_per_second": {"r²SCAN": 6.0, "HSE06": 5.2, "DD-PBE0": 5.0, "HISS": 3.2}, "range_in_decades": 2.8}, "400 °C": {"prefactor_THz": 54.0, "log10_of_the_rate_per_second": {"r²SCAN": 7.4, "HSE06": 6.8, "DD-PBE0": 6.7, "HISS": 5.2}, "range_in_decades": 2.2}}, "notes": ["At the saddle, a run in relaxed HSE06 failed.", "In HISS there is little or no barrier back, so the end wouldn't last.", "Its rates count the other saddles given too, while the barrier and the prefactor beside them are those of r²SCAN's highest alone. A height over it is from single points at both saddles, as the search left them, with spin tested only at a narrow gap.", "Much of the cell rearranges on the way, so its barrier and prefactor may depend strongly on the cell's size."]}], "barriers_of_the_other_hops_that_were_found,_in_r²SCAN_at_the_lower_cutoff_eV": [1.08, 1.85], "notes": ["r²SCAN's search also met a minimum 0.40 eV under the start, with the defect 4.1 Å away and 14 of the atoms moved by over 0.5 Å. That may be a gain of the film's own."]}], "note_on_the_runs": "A run of rough relaxations has up to four, with the time of all and the steps of the longest.", "run_times": ["rough r²SCAN relaxations of a search, in our DFT code, 3 runs (170 atoms): 949 to 1,341 s each on 4 vCPUs (AMD EPYC 9755, Intel Xeon).", "rough r²SCAN bands, with their saddles and descents, in our DFT code, 19 runs (170 atoms): 297 to 6,075 s each on 4 vCPUs (AMD EPYC, AMD EPYC 9755, Intel Xeon).", "r²SCAN saddle search and single point, in our DFT code (170 atoms): 317 s on 8 vCPUs (AMD EPYC 9755).", "single points in HSE06, DD-PBE0, HISS, with the search for lower states, in our DFT code, 2 runs (170 atoms): 40 s each on one H100.", "r²SCAN relaxation and single point, in our DFT code (170 atoms): 342 s on 8 vCPUs (AMD EPYC 9755).", "HSE06 relaxation and single point, in our DFT code (170 atoms): 25 s on one H100.", "the whole cell's rough r²SCAN force constants, by finite differences, in our DFT code, 4 runs (170 atoms): 206 to 276 s each on one H100.", "single points in r²SCAN, HSE06, DD-PBE0, HISS, with the search for lower states, in our DFT code, 3 runs (170 atoms): 49 to 72 s each on one H100."]}